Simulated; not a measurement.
{"material": "P-6m2 WC(10-10) on F-43m HoNiSb(100)", "family": "metals on semiconductors and insulators", "design": {"substrate": "HoNiSb", "film": "WC", "fit": 1}, "method": "One abrupt interface between two stoichiometric slabs in vacuum, at 0 K, with the film strained to the substrate. Indices are on the axes of each space group's standard setting. Each crystal was relaxed beforehand in r²SCAN+rVV10 in VASP. The learned potential PET-MAD ranked its faces and endings, and with D3 chose the arrangement, and but for magnetic metals and some other magnets set the film's thinning and inner displacements and each slab's far face, which DFT holds as they are. r²SCAN+rVV10 in our DFT code (PAW, 480 eV, dipole correction) relaxed up to 6 Å on each side of the interface, and the same atoms of each slab alone, for up to three pairs of endings. The values are those of the pair with the highest work of separation less the cost of its two cuts, which is the potential's less what the bare slabs gain in DFT. Band edges are those of the unstrained bulk crystals in HSE06, plus any spin–orbit shift from r²SCAN in VASP, lined up by the atoms' potentials in each slab's middle, and followed to the interface along any field there.", "check_against_measurements": {"summary": "The barriers were compared with published measurements on 249 pairs, whatever face was measured and with a pair's two barriers related by its measured gap, and were 0.45 eV off for electrons and 0.53 for holes (root mean square), with the largest misses on wide gaps. Their differences between two substrates under one metal beat predicting none, though for electrons only narrowly without the gaps of over 5 eV, but those between two metals on one substrate didn't: they were 0.44 eV off against 0.38, though 70% of those measured at 0.2 eV or more had the right sign. The works were compared with those of 62 pairs, mostly from liquid drops on ceramics or glass and then raised by 28% (the median by which the solid metals' calculated surface energies exceed their liquids' measured surface tensions), and were 0.76 J/m² too high on average, most of all on nitrides, SiC and diamond, and their differences were worse than predicting none (1.04 against 0.54 J/m²). The dipole is unchecked. Where two metals' barriers were calculated to differ by 0.65 eV or more, the measured difference was typically a third of that, so a ranking of metals is the calculation's, and may not hold in real contacts. The 25 electron barriers that were calculated at 0.6 eV or less, with 1.5 eV or more for holes, were 0.5 eV too low on average. About a fifth of the library was added after this comparison: most of its magnets, ordered alloys and semimetals, every crystal of over 24 atoms, and those with Pr, Nd or a noble gas. Eleven electron barriers with those metals, seven of them Cr's, were then 0.77 eV off, or 0.43 without Cr on BN, which was 2.2 eV too low. Three more were stopped unfinished.", "properties": {"electron barrier": {"bar": "missed, with an error in a change of substrate of 0.63 eV, against a bar of 0.40 and 1.31 for predicting no change", "least_change_taken_as_resolved": "0.65 eV"}, "hole barrier": {"bar": "missed, with an error in a change of substrate of 0.80 eV, against a bar of 0.40 and 1.71 for predicting no change", "least_change_taken_as_resolved": "0.8 eV"}}, "failed": {"a barrier's change between two metals on one substrate": "an error of 0.44 eV, against a bar of 0.40 and 0.38 for predicting no change", "work of separation": "an error in a change of 1.04 J/m², against a bar of 0.45 and 0.54 for predicting no change"}}, "known_limit": "Against measurements of liquid metals on crystals with a gap, this method's works of separation did worse than predicting no change. They are those of ideal, clean faces, and can be many times the measured ones, above all on diamond, SiC and nitrides. Where our DFT code holds a lanthanide's 4f shell in the core, it uses pslibrary's PAW files with an added f projector. That projector was set by agreement with VASP, so a repeat in VASP isn't wholly independent.", "warnings": ["The 4f electrons of Ho are held in the core, as for a trivalent atom, by pslibrary's PAW files with an added f projector that was set by agreement with VASP.", "Nothing tests how far the two crystals would react in time, or whether this interface could be grown. Other faces, endings or oxygen contents can give very different values."], "caution": "Some of these results are doubtful; see the notes after them.", "substrate": {"formula": "HoNiSb", "space_group": "F-43m", "lattice_lengths_A": [6.273, 6.273, 6.273], "face": "(100)", "cells_in_the_ending": 2, "outer_planes_before_relaxing": "Ni, Ho₂Sb₂ at 1.6 Å", "on_the_relaxed_bare_face": "each element's outermost atom lies at a depth of 0.0 Å for Ni, 1.1 Å for Sb and 1.1 Å for Ho", "hse06_gap_eV": 0.41, "r2scan_rvv10_gap_without_spin_orbit_coupling_eV": 0.39, "spin_orbit_coupling_included": true, "bare_ionisation_energy_eV": 3.85, "bare_electron_affinity_eV": 3.44}, "film": {"formula": "WC", "space_group": "P-6m2", "lattice_lengths_A": [2.905, 2.905, 2.833], "face": "(10-10)", "cells_in_the_ending": 1, "outer_planes_before_relaxing": "C, W at 0.8 Å, C at 2.5 Å", "on_the_relaxed_bare_face": "each element's outermost atom lies at a depth of 0.0 Å for C and 0.6 Å for W", "note": "The lattice lengths are the unstrained crystal's, and the bare levels the strained film's.", "bare_work_function_eV": 5.56}, "fit": "5 cells of WC(10-10) on 2 of HoNiSb(100), with [2-423] along [001], in 39.3 Å² and 98 atoms; the film is strained by −1.0% and −3.4% in the plane and +1.3% along its normal", "values": {"electron_barrier_eV": 0.39, "hole_barrier_eV": 0.02, "work_of_separation_J_per_m2": 3.03, "shortest_distance_across_A": 1.95, "interface_dipole_eV": 1.73}, "standard_errors": {"electron_barrier_eV": 0.2, "hole_barrier_eV": 0.2, "interface_dipole_eV": 0.2}, "definitions": {"electron_barrier_eV": "The substrate's conduction edge less the Fermi level.", "hole_barrier_eV": "The Fermi level less the substrate's valence edge.", "work_of_separation_J_per_m2": "The energy to part the interface into two relaxed slabs, with the film still strained.", "shortest_distance_across_A": "The shortest distance between an atom of the substrate and one of the film.", "interface_dipole_eV": "How far joining raises the film's levels against the substrate's, from where a common vacuum level puts them.", "standard_errors": "Rough allowances for tied endings, a field in a slab, charge in r²SCAN's bands or a semimetal's gap on the k-mesh. They aren't statistical, and leave out the method's own error."}, "search": ["the learned potential PET-MAD, with D3's dispersion, relaxed 32 placings, and has a work of separation of 2.98 J/m² for this one", "HoNiSb(100) is made neutral by a partly filled outer plane, and ends, before relaxing and in 2 cells of its face, in Ni, Ho₂Sb₂ at 1.6 Å", "WC ends, before relaxing and in one cell of its face, in C, W at 0.8 Å, C at 2.5 Å", "the potential has no spin, and was given Y in place of Ho"], "other_endings": [], "bonding": "shortest distance across 1.95 Å (C–Ni, the film's atom first); contacts within 1.17 times their covalent radii and 0.7 Å of both atoms' shortest: C–Ni 5.1 per nm² at 1.95 Å, C–Ho 5.1 per nm² at 2.42 Å, W–Ni 5.1 per nm² at 2.62 Å", "structure": {"cell_A": [[4.436, 4.436, 0.0], [-4.436, 4.436, 0.0], [0.0, 0.0, 50.4]], "symbols": "Ni Ho Sb Ho Sb Ni Ni Ho Sb Ho Sb Ni Ni Ho Sb Ho Sb Ni Ni Ho Sb Ho Sb Ni Ni Ho Sb Ho Sb Ni Ni Ho Sb Ho Sb Ni Ni Ho Sb Ho Sb Ni Ni Ho Sb Ho Sb Ni W C W C W C W C W C W C W C W C W C W C W C W C W C W C W C W C W C W C W C W C W C W C W C W C W C", "substrate_atoms": 48, "positions_from_the_learned_potential_A": [[0.0, 6.66, 6.77], [2.13, 2.22, 7.97], [-0.0, 4.45, 7.93], [-2.13, 2.22, 7.97], [-0.0, 8.86, 7.93], [-2.22, 4.44, 9.55], [2.22, 4.44, 9.55], [-0.0, 8.87, 11.12], [-2.21, 2.22, 11.11], [-0.0, 4.44, 11.12], [2.21, 2.22, 11.11], [-0.0, 6.65, 12.69], [0.0, 2.22, 12.69], [-2.22, 6.65, 14.26], [-0.0, 4.44, 14.26], [2.22, 6.65, 14.26], [0.0, 0.0, 14.26], [-2.22, 4.44, 15.83], [2.22, 4.44, 15.83], [-4.44, 4.44, 17.4], [2.22, 6.65, 17.4], [0.0, 4.44, 17.4], [-2.22, 6.65, 17.4], [-0.0, 6.65, 18.97], [0.0, 2.22, 18.97], [-2.22, 6.65, 20.54], [0.0, 4.44, 20.54], [-2.22, 2.22, 20.54], [-4.44, 4.44, 20.54], [-2.22, 4.44, 22.1], [2.22, 4.44, 22.1], [-4.44, 4.44, 23.67], [-2.22, 2.22, 23.67], [0.0, 4.44, 23.67], [-2.22, 6.65, 23.67], [0.0, 6.65, 25.24], [0.0, 2.22, 25.24], [-2.22, 6.65, 26.77], [-0.0, 4.45, 26.91], [2.21, 6.65, 26.77], [-0.0, 8.85, 26.92], [-2.22, 4.43, 28.45], [2.21, 4.43, 28.42], [-0.03, 8.56, 30.4], [-2.04, 2.22, 29.8], [0.03, 4.73, 30.4], [2.03, 2.2, 29.8], [-0.01, 2.21, 31.34], [-2.23, 4.43, 43.63], [0.43, 7.98, 42.85], [-2.67, 3.1, 41.15], [-3.56, 4.87, 40.28], [-2.23, 4.43, 38.59], [0.43, 7.98, 37.73], [-2.67, 3.1, 36.04], [-3.56, 4.87, 35.19], [-2.23, 4.43, 33.44], [0.44, 7.98, 32.72], [1.32, 6.2, 43.63], [-0.46, 5.32, 42.85], [0.87, 4.87, 41.15], [-0.02, 6.65, 40.28], [1.32, 6.21, 38.59], [-0.45, 5.32, 37.73], [0.88, 4.88, 36.04], [-0.01, 6.65, 35.16], [1.31, 6.2, 33.42], [-0.46, 5.31, 32.71], [0.43, 3.54, 43.63], [-1.35, 2.66, 42.85], [-0.01, 2.21, 41.15], [-0.9, 3.99, 40.28], [0.43, 3.54, 38.59], [-1.34, 2.66, 37.73], [-0.01, 2.21, 36.05], [-0.9, 3.99, 35.19], [0.45, 3.56, 33.5], [-1.29, 2.65, 32.74], [-0.46, 0.88, 43.63], [2.2, 4.43, 42.85], [3.54, 3.99, 41.15], [2.65, 5.76, 40.28], [-0.46, 0.88, 38.59], [2.21, 4.43, 37.73], [3.54, 3.98, 36.04], [2.64, 5.76, 35.18], [-0.47, 0.86, 33.51], [2.21, 4.43, 32.71], [-1.34, 7.09, 43.63], [1.32, 1.77, 42.85], [-1.79, 5.76, 41.15], [1.76, 3.1, 40.28], [-1.34, 7.09, 38.59], [1.32, 1.77, 37.73], [-1.79, 5.76, 36.03], [1.77, 3.1, 35.18], [-1.33, 7.1, 33.42], [1.27, 1.77, 32.74]], "relaxed_positions_A": [[0.0, 6.66, 6.77], [2.13, 2.22, 7.97], [-0.0, 4.45, 7.93], [-2.13, 2.22, 7.97], [-0.0, 8.86, 7.93], [-2.22, 4.44, 9.55], [2.22, 4.44, 9.55], [-0.0, 8.87, 11.12], [-2.21, 2.22, 11.11], [-0.0, 4.44, 11.12], [2.21, 2.22, 11.11], [0.0, 6.65, 12.69], [0.0, 2.22, 12.69], [-2.22, 6.65, 14.26], [0.0, 4.44, 14.26], [2.22, 6.65, 14.26], [0.0, 0.0, 14.26], [-2.22, 4.44, 15.83], [2.22, 4.44, 15.83], [-4.44, 4.44, 17.4], [2.22, 6.65, 17.4], [0.0, 4.44, 17.4], [-2.22, 6.65, 17.4], [0.0, 6.65, 18.97], [0.0, 2.22, 18.97], [-2.22, 6.65, 20.54], [0.0, 4.44, 20.54], [-2.22, 2.22, 20.54], [-4.44, 4.44, 20.54], [-2.22, 4.44, 22.1], [2.22, 4.44, 22.1], [-4.44, 4.44, 23.67], [-2.22, 2.22, 23.67], [0.0, 4.44, 23.67], [-2.22, 6.65, 23.67], [0.0, 6.65, 25.24], [0.0, 2.22, 25.24], [-2.22, 6.66, 26.76], [-0.01, 4.45, 26.89], [2.22, 6.65, 26.76], [0.0, 8.86, 26.89], [-2.22, 4.43, 28.41], [2.22, 4.43, 28.41], [-0.05, 8.56, 30.38], [-2.06, 2.24, 29.77], [0.04, 4.74, 30.38], [2.05, 2.18, 29.77], [-0.01, 2.21, 31.28], [-2.23, 4.43, 43.57], [0.43, 7.98, 42.79], [-2.67, 3.1, 41.09], [-3.56, 4.87, 40.22], [-2.23, 4.43, 38.53], [0.44, 7.98, 37.67], [-2.67, 3.1, 35.97], [-3.55, 4.87, 35.13], [-2.23, 4.43, 33.41], [0.45, 7.98, 32.68], [1.32, 6.2, 43.57], [-0.45, 5.31, 42.79], [0.88, 4.87, 41.09], [-0.01, 6.65, 40.22], [1.32, 6.2, 38.53], [-0.45, 5.32, 37.67], [0.88, 4.88, 35.99], [-0.01, 6.65, 35.1], [1.32, 6.2, 33.39], [-0.47, 5.32, 32.68], [0.43, 3.54, 43.57], [-1.34, 2.65, 42.79], [-0.01, 2.21, 41.09], [-0.9, 3.99, 40.22], [0.44, 3.54, 38.53], [-1.34, 2.66, 37.67], [-0.01, 2.21, 35.99], [-0.9, 3.99, 35.13], [0.45, 3.56, 33.48], [-1.27, 2.65, 32.7], [-0.45, 0.88, 43.57], [2.21, 4.43, 42.79], [3.54, 3.99, 41.09], [2.65, 5.76, 40.22], [-0.45, 0.88, 38.53], [2.21, 4.43, 37.67], [3.54, 3.98, 35.99], [2.65, 5.76, 35.13], [-0.47, 0.87, 33.48], [2.21, 4.43, 32.65], [-1.34, 7.09, 43.57], [1.32, 1.77, 42.79], [-1.78, 5.76, 41.09], [1.76, 3.1, 40.22], [-1.34, 7.09, 38.53], [1.32, 1.77, 37.67], [-1.78, 5.76, 35.97], [1.77, 3.1, 35.13], [-1.33, 7.09, 33.38], [1.26, 1.77, 32.7]], "largest_force_eV_per_A": 0.024}, "notes_on_the_results": {"warnings": ["Alone, the slab of HoNiSb has states deep in its gap, as a face that isn't fully reconstructed does. Its bare levels, the dipole and the work may therefore be far from a real surface's, and so may the line-up where the crystals hardly bond.", "The Fermi level has reached r²SCAN's own valence band, whose carriers hold it back, so the barriers are less sure. The edges are read just behind the relaxed atoms."]}, "run_times": ["structure search with the learned potential PET-MAD and D3 (98 atoms): 221 s on 16 vCPUs (AMD EPYC).", "r²SCAN+rVV10 potentials and edges of a bulk crystal in our DFT code (3 atoms): 6 s on 16 vCPUs (AMD EPYC).", "HSE06 band edges of a bulk crystal in our DFT code (3 atoms): 23 s on 16 vCPUs (AMD EPYC).", "r²SCAN+rVV10 relaxation of a slab in our DFT code, 3 runs (48 to 98 atoms): 120 to 466 s each on 16 vCPUs (Intel Xeon).", "r²SCAN+rVV10 single point of a slab in our DFT code, 3 runs (48 to 98 atoms): 191 to 549 s each on 16 vCPUs (Intel Xeon)."]}